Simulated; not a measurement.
{"material": "P3₁21 Te(10-10) on F-43m CdS(100)", "family": "junctions of semiconductors and insulators", "design": {"substrate": "CdS F-43m", "film": "Te", "fit": 1}, "method": "One abrupt interface between two stoichiometric slabs in vacuum, at 0 K, with the film strained to the substrate. Indices are on the axes of each space group's standard setting. Each crystal was relaxed beforehand in r²SCAN+rVV10 in VASP. The learned potential PET-MAD ranked its faces and endings, and with D3 chose the arrangement, and but for magnetic metals and some other magnets set the film's thinning and inner displacements and each slab's far face, which DFT holds as they are. r²SCAN+rVV10 in our DFT code (PAW, 480 eV, dipole correction) relaxed up to 6 Å on each side of the interface, and the same atoms of each slab alone, for up to three pairs of endings. The values are those of the pair with the highest work of separation less the cost of its two cuts, which is the potential's less what the bare slabs gain in DFT. Band edges are those of the unstrained bulk crystals in HSE06, plus any spin–orbit shift from r²SCAN in VASP, lined up by the atoms' potentials in each slab's middle, and followed to the interface along any field there.", "check_against_measurements": {"summary": "The valence offsets were compared with published measurements on 103 pairs, whatever face was measured, and the conduction offsets on 40, many of them derived from measured gaps. They were 0.91 and 0.93 eV off (root mean square). Half of the valence offsets were within 0.38 eV, but 19 missed by over 1 eV, and the worst by 3.9 eV. Sorted afterwards, those with a face that is said to be made neutral by a partly filled plane, or with a warning of a field, did no better than predicting no change, and those with a gap of over 6 eV were about 1.2 eV off. The work and the dipole are unchecked. About a fifth of the library was added after this comparison: most of its magnets, ordered alloys and semimetals, every crystal of over 24 atoms, and those with Pr, Nd or a noble gas.", "properties": {"valence offset": {"bar": "missed, with a mean error in a change of 0.92 eV, against a bar of 0.35 and 1.76 for predicting no change", "least_change_taken_as_resolved": "0.95 eV"}, "conduction offset": {"bar": "missed, with a mean error in a change of 0.70 eV, against a bar of 0.35 and 1.42 for predicting no change", "least_change_taken_as_resolved": "0.95 eV"}}}, "known_limit": "Our DFT code often warns that a k-mesh, which is shifted off Γ, lacks the crystal's symmetry. For 107 bulk crystals with that warning, the HSE06 gaps were within 0.1 eV of VASP's. Its effect on the slabs is untested.", "warnings": ["Nothing tests how far the two crystals would react in time, or whether this interface could be grown. Other faces, endings or oxygen contents can give very different values."], "caution": "Some of these results are doubtful; see the notes after them.", "substrate": {"formula": "CdS", "space_group": "F-43m", "lattice_lengths_A": [5.862, 5.862, 5.862], "face": "(100)", "cells_in_the_ending": 2, "outer_planes_before_relaxing": "Cd, S₂ at 1.5 Å, Cd₂ at 2.9 Å", "on_the_relaxed_bare_face": "each element's outermost atom lies at a depth of 0.0 Å for Cd and 0.2 Å for S", "hse06_gap_eV": 2.11, "r2scan_rvv10_gap_without_spin_orbit_coupling_eV": 1.5, "spin_orbit_coupling_included": true, "bare_ionisation_energy_eV": 6.21, "bare_electron_affinity_eV": 4.1}, "film": {"formula": "Te", "space_group": "P3_121", "lattice_lengths_A": [4.467, 4.467, 5.95], "face": "(10-10)", "cells_in_the_ending": 1, "outer_planes_before_relaxing": "Te, Te at 1.0 Å, Te at 2.1 Å", "note": "The lattice lengths are the unstrained crystal's, and the bare levels the strained film's.", "hse06_gap_eV": 0.41, "r2scan_rvv10_gap_without_spin_orbit_coupling_eV": 0.34, "spin_orbit_coupling_included": true, "bare_ionisation_energy_eV": 4.66, "bare_electron_affinity_eV": 4.24}, "fit": "4 cells of Te(10-10) on 6 of CdS(100), with [0001] along [001], in 103.1 Å² and 168 atoms; the film is strained by −1.5% and −1.6% in the plane and +2.3% along its normal", "values": {"valence_offset_eV": 1.05, "conduction_offset_eV": -0.65, "work_of_separation_J_per_m2": 0.39, "shortest_distance_across_A": 2.84, "interface_dipole_eV": -0.51, "alignment": "straddling (type I), with the lower conduction edge in Te and the higher valence edge in Te"}, "standard_errors": {}, "definitions": {"valence_offset_eV": "The film's valence edge less the substrate's.", "conduction_offset_eV": "The film's conduction edge less the substrate's.", "work_of_separation_J_per_m2": "The energy to part the interface into two relaxed slabs, with the film still strained.", "shortest_distance_across_A": "The shortest distance between an atom of the substrate and one of the film.", "interface_dipole_eV": "How far joining raises the film's levels against the substrate's, from where a common vacuum level puts them."}, "search": ["the learned potential PET-MAD, with D3's dispersion, relaxed 32 placings of 2 pairs of endings, and has a work of separation of 0.41 J/m² for this one", "CdS(100) is made neutral by a partly filled outer plane, and ends, before relaxing and in 2 cells of its face, in Cd, S₂ at 1.5 Å, Cd₂ at 2.9 Å", "Te ends, before relaxing and in one cell of its face, in Te, Te at 1.0 Å, Te at 2.1 Å", "Te is chiral, and the search may have laid it in either hand"], "other_endings": ["in the same DFT with CdS ending in S, Cd₂ at 1.5 Å, S₂ at 2.9 Å, which ranks 0.22 J/m² behind: valence offset +1.73 eV, conduction offset +0.03 eV, dipole −1.44 eV and work of separation 0.48 J/m², with a bare ionisation energy of 7.82 eV for CdS and Te–S nearest across (its joined cell's furthest atom, of Te, moved 1.26 Å; less sure, for a rearranged joined cell and the start of a reaction or of mixing)"], "bonding": "shortest distance across 2.84 Å (Te–S, the film's atom first); contacts within 1.17 times their covalent radii and 0.7 Å of both atoms' shortest: Te–S 1.0 per nm² at 2.84 Å, Te–Cd 3.9 per nm² at 2.93–3.13 Å", "structure": {"cell_A": [[4.145, 4.145, 0.0], [-12.435, 12.435, 0.0], [0.0, 0.0, 60.48]], "symbols": "Cd S S Cd Cd S S Cd Cd S S Cd Cd S S Cd Cd S S Cd Cd S S Cd Cd S S Cd Cd S S Cd Cd S S Cd Cd S S Cd Cd S S Cd Cd S S Cd Cd S S Cd Cd S S Cd Cd S S Cd Cd S S Cd Cd S S Cd Cd S S Cd Cd S S Cd Cd S S Cd Cd S S Cd Cd S S Cd Cd S S Cd Cd S S Cd Te Te Te Te Te Te Te Te Te Te Te Te Te Te Te Te Te Te Te Te Te Te Te Te Te Te Te Te Te Te Te Te Te Te Te Te Te Te Te Te Te Te Te Te Te Te Te Te Te Te Te Te Te Te Te Te Te Te Te Te Te Te Te Te Te Te Te Te Te Te Te Te", "substrate_atoms": 96, "positions_from_the_learned_potential_A": [[0.0, 8.28, 7.48], [1.82, 4.14, 7.68], [-1.82, 4.14, 7.68], [-10.36, 14.5, 9.17], [2.07, 6.22, 9.17], [0.0, 2.06, 10.66], [-0.0, 6.23, 10.66], [-0.0, 0.0, 12.11], [-0.0, 4.15, 12.11], [2.07, 4.15, 13.57], [-2.07, 4.15, 13.57], [-2.07, 6.22, 15.04], [-2.07, 2.07, 15.04], [-0.0, 2.07, 16.5], [-0.0, 6.22, 16.5], [-4.15, 4.15, 17.97], [-0.0, 4.15, 17.97], [2.07, 4.15, 19.43], [-2.07, 4.15, 19.43], [2.07, 2.07, 20.9], [-2.07, 2.07, 20.9], [-0.0, 2.07, 22.37], [-0.0, 6.22, 22.37], [-4.15, 4.15, 23.83], [-0.0, 4.15, 23.83], [2.06, 4.16, 25.27], [-2.07, 4.17, 25.33], [-2.04, 6.26, 26.84], [-2.08, 2.08, 26.8], [0.03, 1.72, 28.18], [0.02, 6.28, 28.34], [0.21, 3.96, 29.01], [-4.14, 12.43, 7.48], [-2.32, 8.29, 7.68], [-5.96, 8.29, 7.68], [-2.07, 6.21, 9.17], [-2.07, 10.36, 9.17], [-4.14, 6.21, 10.66], [-4.15, 10.38, 10.66], [-4.15, 4.15, 12.11], [-4.15, 8.29, 12.11], [-2.07, 8.29, 13.57], [-6.22, 8.29, 13.57], [-6.22, 10.36, 15.04], [-6.22, 6.22, 15.04], [-4.15, 6.22, 16.5], [-4.15, 10.36, 16.5], [-8.29, 8.29, 17.97], [-4.15, 8.29, 17.97], [-2.07, 8.29, 19.43], [-6.22, 8.29, 19.43], [-2.07, 6.22, 20.9], [-6.22, 6.22, 20.9], [-4.15, 6.22, 22.37], [-4.15, 10.36, 22.37], [-8.29, 8.29, 23.83], [-4.15, 8.29, 23.83], [-2.06, 8.3, 25.31], [-6.21, 8.29, 25.26], [-6.28, 10.39, 26.64], [-6.13, 6.23, 26.77], [-4.13, 6.3, 28.3], [-4.19, 10.62, 28.04], [-4.39, 8.49, 29.3], [-8.29, 16.57, 7.48], [-6.47, 12.43, 7.68], [-10.11, 12.43, 7.68], [-6.22, 10.36, 9.17], [-6.22, 14.51, 9.17], [-8.29, 10.35, 10.66], [-8.29, 14.52, 10.66], [-8.29, 8.29, 12.11], [-8.29, 12.44, 12.11], [-6.22, 12.44, 13.57], [-10.36, 12.44, 13.57], [-10.36, 14.51, 15.04], [-10.36, 10.36, 15.04], [-8.29, 10.36, 16.5], [-8.29, 14.51, 16.5], [-8.29, 16.58, 17.97], [-8.29, 12.44, 17.97], [-6.22, 12.44, 19.43], [-10.36, 12.44, 19.43], [-6.22, 10.36, 20.9], [-10.36, 10.36, 20.9], [-8.29, 10.36, 22.37], [-8.29, 14.51, 22.37], [-8.29, 16.58, 23.83], [-8.29, 12.44, 23.83], [-6.23, 12.47, 25.25], [-10.35, 12.36, 25.28], [2.02, 2.05, 26.65], [-6.31, 14.46, 26.8], [-8.28, 10.2, 28.18], [-8.4, 14.61, 28.21], [-8.63, 12.38, 29.23], [-2.54, 4.89, 53.0], [0.07, 5.1, 52.05], [0.22, 7.73, 50.92], [-0.89, 3.51, 48.96], [-1.35, 6.78, 47.92], [1.9, 6.31, 46.88], [-2.42, 5.09, 45.0], [0.21, 5.23, 43.96], [0.34, 7.87, 42.92], [-0.87, 3.54, 41.05], [-1.35, 6.78, 40.01], [1.9, 6.31, 38.96], [-2.42, 5.09, 37.09], [0.21, 5.23, 36.05], [0.38, 7.84, 34.98], [-0.7, 3.54, 33.06], [-1.41, 6.75, 32.19], [-2.36, 2.61, 31.03], [-5.65, 7.99, 53.0], [-3.04, 8.21, 52.05], [-2.89, 10.84, 50.92], [-4.0, 6.61, 48.96], [-4.46, 9.89, 47.92], [-1.21, 9.42, 46.88], [-5.53, 8.2, 45.0], [-2.9, 8.33, 43.96], [-2.77, 10.98, 42.92], [-3.98, 6.65, 41.05], [-4.46, 9.89, 40.01], [-1.21, 9.42, 38.96], [-5.53, 8.2, 37.09], [-2.9, 8.33, 36.05], [-2.82, 11.01, 35.02], [-4.02, 6.62, 33.28], [-4.33, 9.9, 31.85], [-1.11, 9.34, 31.19], [-8.76, 11.1, 53.0], [-6.15, 11.32, 52.05], [-6.0, 13.95, 50.92], [-7.1, 9.72, 48.96], [-7.57, 13.0, 47.92], [-4.32, 12.53, 46.88], [-8.64, 11.31, 45.0], [-6.01, 11.44, 43.96], [-5.88, 14.08, 42.92], [-7.09, 9.75, 41.05], [-7.57, 13.0, 40.01], [-4.32, 12.53, 38.96], [-8.64, 11.31, 37.09], [-6.01, 11.44, 36.05], [-5.83, 14.07, 35.02], [-7.12, 9.88, 32.49], [-7.29, 13.18, 31.72], [-8.05, 8.22, 30.26], [0.56, 1.78, 53.0], [-9.26, 14.43, 52.05], [3.33, 4.62, 50.92], [-10.21, 12.83, 48.96], [1.76, 3.67, 47.92], [-7.43, 15.64, 46.88], [0.68, 1.98, 45.0], [-9.12, 14.55, 43.96], [3.45, 4.76, 42.92], [-10.2, 12.86, 41.05], [1.76, 3.67, 40.01], [-7.43, 15.64, 38.96], [0.68, 1.98, 37.09], [-9.12, 14.55, 36.05], [3.55, 4.72, 34.97], [-9.94, 13.04, 32.8], [1.78, 3.98, 31.65], [-11.31, 11.8, 30.62]], "relaxed_positions_A": [[0.0, 8.28, 7.48], [1.82, 4.14, 7.68], [-1.82, 4.14, 7.68], [-10.36, 14.5, 9.17], [2.07, 6.22, 9.17], [0.0, 2.06, 10.66], [-0.0, 6.23, 10.66], [0.0, 0.0, 12.11], [0.0, 4.15, 12.11], [2.07, 4.15, 13.57], [-2.07, 4.15, 13.57], [-2.07, 6.22, 15.04], [-2.07, 2.07, 15.04], [0.0, 2.07, 16.5], [0.0, 6.22, 16.5], [-4.15, 4.15, 17.97], [0.0, 4.15, 17.97], [2.07, 4.15, 19.43], [-2.07, 4.15, 19.43], [2.07, 2.07, 20.9], [-2.07, 2.07, 20.9], [0.0, 2.07, 22.37], [0.0, 6.22, 22.37], [-4.15, 4.15, 23.83], [0.0, 4.15, 23.83], [2.06, 4.16, 25.28], [-2.07, 4.17, 25.34], [-2.06, 6.26, 26.84], [-2.08, 2.08, 26.8], [0.03, 1.7, 28.19], [0.02, 6.28, 28.35], [0.21, 3.96, 28.96], [-4.14, 12.43, 7.48], [-2.32, 8.29, 7.68], [-5.96, 8.29, 7.68], [-2.07, 6.21, 9.17], [-2.07, 10.36, 9.17], [-4.14, 6.21, 10.66], [-4.15, 10.38, 10.66], [-4.15, 4.15, 12.11], [-4.15, 8.29, 12.11], [-2.07, 8.29, 13.57], [-6.22, 8.29, 13.57], [-6.22, 10.36, 15.04], [-6.22, 6.22, 15.04], [-4.15, 6.22, 16.5], [-4.15, 10.36, 16.5], [-8.29, 8.29, 17.97], [-4.15, 8.29, 17.97], [-2.07, 8.29, 19.43], [-6.22, 8.29, 19.43], [-2.07, 6.22, 20.9], [-6.22, 6.22, 20.9], [-4.15, 6.22, 22.37], [-4.15, 10.36, 22.37], [-8.29, 8.29, 23.83], [-4.15, 8.29, 23.83], [-2.06, 8.3, 25.31], [-6.21, 8.28, 25.26], [-6.28, 10.39, 26.63], [-6.14, 6.23, 26.77], [-4.14, 6.29, 28.3], [-4.2, 10.61, 28.07], [-4.44, 8.48, 29.31], [-8.29, 16.57, 7.48], [-6.47, 12.43, 7.68], [-10.11, 12.43, 7.68], [-6.22, 10.36, 9.17], [-6.22, 14.51, 9.17], [-8.29, 10.35, 10.66], [-8.29, 14.52, 10.66], [-8.29, 8.29, 12.11], [-8.29, 12.44, 12.11], [-6.22, 12.44, 13.57], [-10.36, 12.44, 13.57], [-10.36, 14.51, 15.04], [-10.36, 10.36, 15.04], [-8.29, 10.36, 16.5], [-8.29, 14.51, 16.5], [-8.29, 16.58, 17.97], [-8.29, 12.44, 17.97], [-6.22, 12.44, 19.43], [-10.36, 12.44, 19.43], [-6.22, 10.36, 20.9], [-10.36, 10.36, 20.9], [-8.29, 10.36, 22.37], [-8.29, 14.51, 22.37], [-8.29, 16.58, 23.83], [-8.29, 12.44, 23.83], [-6.23, 12.48, 25.25], [-10.35, 12.36, 25.28], [2.0, 2.04, 26.65], [-6.33, 14.46, 26.81], [-8.29, 10.19, 28.16], [-8.41, 14.6, 28.22], [-8.63, 12.36, 29.22], [-2.51, 4.9, 52.96], [0.11, 5.12, 52.02], [0.26, 7.74, 50.88], [-0.85, 3.52, 48.92], [-1.31, 6.8, 47.89], [1.93, 6.33, 46.84], [-2.39, 5.11, 44.97], [0.25, 5.24, 43.93], [0.38, 7.88, 42.88], [-0.83, 3.55, 41.01], [-1.31, 6.8, 39.97], [1.93, 6.33, 38.92], [-2.39, 5.11, 37.05], [0.25, 5.24, 36.01], [0.4, 7.87, 34.96], [-0.7, 3.56, 33.07], [-1.4, 6.73, 32.24], [-2.37, 2.57, 31.08], [-5.61, 8.01, 52.96], [-3.0, 8.23, 52.02], [-2.85, 10.85, 50.88], [-3.96, 6.63, 48.92], [-4.42, 9.91, 47.89], [-1.17, 9.44, 46.84], [-5.49, 8.22, 44.97], [-2.86, 8.35, 43.93], [-2.73, 10.99, 42.88], [-3.94, 6.66, 41.01], [-4.42, 9.91, 39.97], [-1.17, 9.44, 38.92], [-5.49, 8.22, 37.05], [-2.86, 8.35, 36.01], [-2.77, 11.03, 35.01], [-4.04, 6.65, 33.27], [-4.31, 9.89, 31.87], [-1.1, 9.32, 31.2], [-8.72, 11.12, 52.96], [-6.11, 11.34, 52.02], [-5.96, 13.96, 50.88], [-7.07, 9.74, 48.92], [-7.53, 13.02, 47.89], [-4.28, 12.55, 46.84], [-8.6, 11.33, 44.97], [-5.97, 11.46, 43.93], [-5.84, 14.1, 42.88], [-7.05, 9.77, 41.01], [-7.53, 13.02, 39.97], [-4.28, 12.55, 38.92], [-8.6, 11.33, 37.05], [-5.97, 11.46, 36.01], [-5.79, 14.1, 35.0], [-7.1, 9.88, 32.51], [-7.27, 13.11, 31.73], [-8.05, 8.22, 30.28], [0.6, 1.79, 52.96], [-9.22, 14.44, 52.02], [3.37, 4.64, 50.88], [-10.17, 12.85, 48.92], [1.8, 3.69, 47.89], [-7.39, 15.66, 46.84], [0.72, 2.0, 44.97], [-9.08, 14.57, 43.93], [3.49, 4.77, 42.88], [-10.16, 12.88, 41.01], [1.8, 3.69, 39.97], [-7.39, 15.66, 38.92], [0.72, 2.0, 37.05], [-9.08, 14.57, 36.01], [3.58, 4.75, 34.94], [-9.92, 13.03, 32.81], [1.8, 3.94, 31.66], [-11.3, 11.76, 30.68]], "largest_force_eV_per_A": 0.035}, "notes_on_the_results": {"warnings": ["CdS's bare levels, and so the dipole, are those of its partly filled plane, and may be far from a real surface's. So may the line-up, where the crystals hardly bond.", "Alone, the slab of CdS has rearranged, moving an atom of Cd by 1.2 Å, much as in the joined cell. Its bare levels are that slab's, and the work is measured against it."]}, "run_times": ["structure search with the learned potential PET-MAD and D3 (168 atoms): 522 s on 16 vCPUs (Intel Xeon).", "r²SCAN+rVV10 potentials and edges of a bulk crystal in our DFT code, 2 runs (2 to 3 atoms): 4 to 13 s each on 16 vCPUs (AMD EPYC, Intel Xeon).", "HSE06 band edges of a bulk crystal in our DFT code, 2 runs (2 to 3 atoms): 7 s each on 16 vCPUs (AMD EPYC, Intel Xeon).", "r²SCAN+rVV10 relaxation of a slab in our DFT code, 5 runs (72 to 168 atoms): 131 to 1,238 s each on 16 vCPUs (AMD EPYC, Intel Xeon).", "r²SCAN+rVV10 single point of a slab in our DFT code, 5 runs (72 to 168 atoms): 85 to 425 s each on 16 vCPUs (AMD EPYC, Intel Xeon)."]}